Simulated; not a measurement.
{"material": "P6₃/mmc GaSe(0001) on C2/m Zn₂V₂O₇(021)", "family": "junctions of semiconductors and insulators", "design": {"substrate": "Zn2V2O7", "film": "GaSe P6_3/mmc", "fit": 1}, "method": "One abrupt interface between two stoichiometric slabs in vacuum, at 0 K, with the film strained to the substrate. Indices are on the axes of each space group's standard setting. Each crystal was relaxed beforehand in r²SCAN+rVV10 in VASP. The learned potential PET-MAD ranked its faces and endings, and with D3 chose the arrangement, and but for magnetic metals and some other magnets set the film's thinning and inner displacements and each slab's far face, which DFT holds as they are. r²SCAN+rVV10 in our DFT code (PAW, 480 eV, dipole correction) relaxed up to 6 Å on each side of the interface, and the same atoms of each slab alone, for up to three pairs of endings. The values are those of the pair with the highest work of separation less the cost of its two cuts, which is the potential's less what the bare slabs gain in DFT. Band edges are those of the unstrained bulk crystals in HSE06, plus any spin–orbit shift from r²SCAN in VASP, lined up by the atoms' potentials in each slab's middle, and followed to the interface along any field there.", "check_against_measurements": {"summary": "The valence offsets were compared with published measurements on 103 pairs, whatever face was measured, and the conduction offsets on 40, many of them derived from measured gaps. They were 0.91 and 0.93 eV off (root mean square). Half of the valence offsets were within 0.38 eV, but 19 missed by over 1 eV, and the worst by 3.9 eV. Sorted afterwards, those with a face that is said to be made neutral by a partly filled plane, or with a warning of a field, did no better than predicting no change, and those with a gap of over 6 eV were about 1.2 eV off. The work and the dipole are unchecked. About a fifth of the library was added after this comparison: most of its magnets, ordered alloys and semimetals, every crystal of over 24 atoms, and those with Pr, Nd or a noble gas.", "properties": {"valence offset": {"bar": "missed, with a mean error in a change of 0.92 eV, against a bar of 0.35 and 1.76 for predicting no change", "least_change_taken_as_resolved": "0.95 eV"}, "conduction offset": {"bar": "missed, with a mean error in a change of 0.70 eV, against a bar of 0.35 and 1.42 for predicting no change", "least_change_taken_as_resolved": "0.95 eV"}}}, "warnings": ["Nothing tests how far the two crystals would react in time, or whether this interface could be grown. Other faces, endings or oxygen contents can give very different values."], "caution": "Some of these results are doubtful; see the notes after them.", "substrate": {"formula": "Zn2V2O7", "space_group": "C2/m", "lattice_lengths_A": [6.448, 8.465, 4.968], "face": "(021)", "cells_in_the_ending": 1, "outer_planes_before_relaxing": "O, O at 1.3 Å, ZnVO at 1.7 Å, O₂ at 2.1 Å", "on_the_relaxed_bare_face": "each element's outermost atom lies at a depth of 0.0 Å for O, 1.5 Å for V and 1.8 Å for Zn", "hse06_gap_eV": 3.45, "r2scan_rvv10_gap_without_spin_orbit_coupling_eV": 2.27, "spin_orbit_coupling_included": true, "bare_ionisation_energy_eV": 8.78, "bare_electron_affinity_eV": 5.33}, "film": {"formula": "GaSe", "space_group": "P6_3/mmc", "lattice_lengths_A": [3.757, 3.757, 16.024], "face": "(0001)", "cells_in_the_ending": 1, "outer_planes_before_relaxing": "Se, Ga at 1.2 Å", "on_the_relaxed_bare_face": "each element's outermost atom lies at a depth of 0.0 Å for Se and 1.2 Å for Ga", "note": "The lattice lengths are the unstrained crystal's, and the bare levels the strained film's.", "hse06_gap_eV": 1.79, "r2scan_rvv10_gap_without_spin_orbit_coupling_eV": 1.41, "spin_orbit_coupling_included": true, "bare_ionisation_energy_eV": 5.39, "bare_electron_affinity_eV": 3.6}, "fit": "7 cells of GaSe(0001) on 2 of Zn₂V₂O₇(021), with [1-100] along [100], in 82.7 Å² and 216 atoms; the film is strained by +1.6% and −4.8% in the plane and +1.0% along its normal", "values": {"valence_offset_eV": 3.09, "conduction_offset_eV": 1.44, "work_of_separation_J_per_m2": 0.21, "shortest_distance_across_A": 2.86, "interface_dipole_eV": -0.29, "alignment": "staggered (type II), with the lower conduction edge in Zn₂V₂O₇ and the higher valence edge in GaSe"}, "standard_errors": {"valence_offset_eV": 0.2, "conduction_offset_eV": 0.2, "interface_dipole_eV": 0.2}, "definitions": {"valence_offset_eV": "The film's valence edge less the substrate's.", "conduction_offset_eV": "The film's conduction edge less the substrate's.", "work_of_separation_J_per_m2": "The energy to part the interface into two relaxed slabs, with the film still strained.", "shortest_distance_across_A": "The shortest distance between an atom of the substrate and one of the film.", "interface_dipole_eV": "How far joining raises the film's levels against the substrate's, from where a common vacuum level puts them.", "standard_errors": "Rough allowances for tied endings, a field in a slab, charge in r²SCAN's bands or a semimetal's gap on the k-mesh. They aren't statistical, and leave out the method's own error."}, "search": ["the learned potential PET-MAD, with D3's dispersion, relaxed 32 placings, and has a work of separation of 0.26 J/m² for this one", "Zn₂V₂O₇ ends, before relaxing and in one cell of its face, in O, O at 1.3 Å, ZnVO at 1.7 Å, O₂ at 2.1 Å", "GaSe ends, before relaxing and in one cell of its face, in Se, Ga at 1.2 Å"], "other_endings": [], "bonding": "shortest distance across 2.86 Å (Se–O, the film's atom first); contacts within 1.17 times their covalent radii and 0.7 Å of both atoms' shortest: none", "structure": {"cell_A": [[6.448, 0.0, 0.0], [2.405, 12.829, 0.0], [0.0, 0.0, 56.0]], "symbols": "O O Zn V O O O V Zn O O O O Zn V O O O V Zn O O O O Zn V O O O V Zn O O O O Zn V O O O V Zn O O O O Zn V O O O V Zn O O O O Zn V O O O V Zn O O O O Zn V O O O V Zn O O O O Zn V O O O V Zn O O O O Zn V O O O V Zn O O O O Zn V O O O V Zn O O O O Zn V O O O V Zn O O O O Zn V O O O V Zn O O Se Ga Ga Se Se Ga Ga Se Se Ga Ga Se Se Ga Ga Se Se Ga Ga Se Se Ga Ga Se Se Ga Ga Se Se Ga Ga Se Se Ga Ga Se Se Ga Ga Se Se Ga Ga Se Se Ga Ga Se Se Ga Ga Se Se Ga Ga Se Se Ga Ga Se Se Ga Ga Se Se Ga Ga Se Se Ga Ga Se Se Ga Ga Se Se Ga Ga Se Se Ga Ga Se", "substrate_atoms": 132, "positions_from_the_learned_potential_A": [[3.03, 5.71, 6.66], [0.9, 4.73, 8.06], [1.15, 2.75, 8.47], [2.86, 5.23, 8.15], [1.68, 0.93, 8.11], [4.65, 5.16, 8.71], [2.96, 3.38, 8.42], [6.18, 5.83, 8.81], [4.2, 2.13, 9.02], [4.43, 0.21, 9.17], [6.05, 2.64, 9.63], [6.49, 5.94, 10.51], [3.97, 2.12, 11.08], [3.96, 0.01, 11.19], [6.18, 2.53, 11.37], [3.25, 4.93, 11.57], [1.44, 2.94, 11.55], [6.14, 0.97, 11.94], [3.08, 3.3, 12.02], [5.3, 5.78, 12.09], [5.49, 3.75, 12.41], [2.84, 0.04, 12.88], [3.22, 3.06, 13.69], [5.09, 5.76, 14.16], [5.25, 3.71, 14.47], [7.39, 6.2, 14.55], [6.45, 2.15, 14.72], [4.64, 0.15, 14.87], [7.27, 4.57, 15.02], [6.32, 0.52, 15.19], [2.02, 3.01, 15.27], [2.17, 0.96, 15.58], [4.04, 3.66, 16.06], [6.45, 0.26, 16.87], [1.87, 2.96, 17.34], [2.02, 0.92, 17.65], [4.17, 3.41, 17.73], [1.2, 5.77, 17.9], [5.85, 3.77, 18.05], [4.04, 1.78, 18.2], [1.08, 4.14, 18.37], [5.25, 0.22, 18.45], [3.38, 4.58, 18.76], [0.82, 0.87, 19.24], [1.2, 3.89, 20.05], [4.99, 0.16, 20.53], [3.17, 4.55, 20.82], [0.96, 0.61, 20.9], [4.36, 2.94, 20.96], [2.6, 0.99, 21.37], [5.22, 5.41, 21.35], [4.3, 1.4, 21.54], [6.53, 3.9, 21.68], [6.52, 1.8, 21.84], [2.02, 4.34, 22.43], [4.42, 1.32, 23.31], [6.08, 3.74, 23.67], [6.27, 1.8, 23.86], [2.31, 4.5, 24.12], [1.07, 0.58, 24.5], [3.85, 5.19, 24.23], [2.39, 3.01, 24.9], [5.65, 5.09, 24.73], [2.89, 1.2, 24.47], [1.14, 5.61, 24.84], [5.53, 4.46, 26.18], [7.45, 12.13, 6.66], [5.32, 11.15, 8.06], [5.58, 9.17, 8.47], [7.28, 11.65, 8.15], [6.11, 7.35, 8.11], [2.63, 11.57, 8.71], [7.39, 9.8, 8.42], [4.16, 12.24, 8.81], [2.17, 8.54, 9.02], [2.41, 6.63, 9.17], [4.03, 9.06, 9.63], [4.47, 12.35, 10.51], [1.95, 8.53, 11.08], [1.94, 6.42, 11.19], [4.15, 8.94, 11.37], [7.67, 11.34, 11.57], [5.87, 9.36, 11.55], [4.12, 7.39, 11.94], [7.51, 9.72, 12.02], [3.28, 12.19, 12.09], [3.47, 10.16, 12.41], [7.27, 6.46, 12.88], [7.65, 9.47, 13.69], [3.07, 12.17, 14.16], [3.22, 10.13, 14.47], [5.37, 12.62, 14.55], [4.43, 8.56, 14.72], [2.62, 6.57, 14.87], [5.25, 10.99, 15.02], [4.3, 6.93, 15.19], [6.45, 9.42, 15.27], [6.6, 7.38, 15.58], [2.02, 10.08, 16.06], [4.43, 6.68, 16.87], [6.3, 9.38, 17.34], [6.45, 7.33, 17.65], [2.15, 9.82, 17.73], [5.63, 12.18, 17.9], [3.83, 10.19, 18.05], [2.02, 8.19, 18.2], [5.5, 10.55, 18.37], [3.22, 6.63, 18.45], [7.8, 11.0, 18.76], [5.25, 7.28, 19.24], [5.63, 10.3, 20.05], [2.99, 6.6, 20.53], [7.56, 10.96, 20.82], [5.37, 7.04, 20.9], [2.32, 9.37, 21.01], [7.02, 7.39, 21.38], [3.21, 11.82, 21.36], [2.27, 7.81, 21.56], [4.48, 10.3, 21.71], [4.51, 8.22, 21.87], [6.37, 10.77, 22.44], [2.41, 7.7, 23.32], [4.02, 10.13, 23.78], [4.26, 8.19, 23.91], [6.69, 10.93, 24.12], [5.51, 6.97, 24.6], [8.22, 11.64, 24.15], [6.82, 9.45, 24.9], [3.54, 11.55, 24.73], [7.31, 7.62, 24.47], [5.53, 12.03, 24.88], [3.29, 11.11, 26.23], [4.53, 5.93, 49.34], [5.74, 4.14, 48.15], [5.73, 4.14, 45.72], [4.53, 5.93, 44.53], [5.74, 4.15, 41.24], [4.54, 5.94, 40.06], [4.54, 5.95, 37.62], [5.74, 4.15, 36.44], [4.54, 5.93, 33.15], [5.74, 4.13, 31.94], [5.73, 4.14, 29.5], [4.51, 5.96, 28.42], [1.43, 4.1, 49.34], [2.63, 2.31, 48.15], [2.63, 2.31, 45.72], [1.43, 4.1, 44.53], [2.63, 2.32, 41.24], [1.43, 4.11, 40.06], [1.43, 4.11, 37.62], [2.63, 2.32, 36.44], [1.43, 4.1, 33.15], [2.63, 2.31, 31.96], [2.62, 2.32, 29.52], [1.43, 4.11, 28.34], [1.66, 0.43, 49.34], [5.27, 11.47, 48.15], [5.27, 11.47, 45.72], [1.66, 0.43, 44.53], [5.27, 11.48, 41.24], [1.67, 0.44, 40.06], [1.66, 0.45, 37.62], [5.27, 11.49, 36.44], [1.66, 0.43, 33.15], [5.27, 11.47, 31.95], [5.27, 11.48, 29.51], [1.67, 0.45, 28.35], [4.77, 2.26, 49.34], [5.97, 0.47, 48.15], [5.97, 0.47, 45.72], [4.77, 2.26, 44.53], [5.97, 0.48, 41.24], [4.77, 2.28, 40.06], [4.77, 2.28, 37.62], [5.97, 0.49, 36.44], [4.77, 2.26, 33.15], [5.97, 0.47, 31.95], [5.96, 0.47, 29.5], [4.76, 2.26, 28.34], [4.3, 9.59, 49.34], [5.5, 7.8, 48.15], [5.5, 7.8, 45.72], [4.3, 9.59, 44.53], [5.5, 7.81, 41.24], [4.3, 9.61, 40.06], [4.3, 9.61, 37.62], [5.5, 7.82, 36.44], [4.3, 9.59, 33.15], [5.51, 7.8, 31.98], [5.5, 7.81, 29.57], [4.32, 9.57, 28.39], [7.41, 11.43, 49.34], [2.16, 9.64, 48.15], [2.16, 9.64, 45.72], [7.41, 11.43, 44.53], [2.16, 9.65, 41.24], [7.41, 11.44, 40.06], [7.41, 11.44, 37.62], [2.16, 9.65, 36.44], [7.41, 11.43, 33.15], [2.16, 9.64, 31.95], [2.16, 9.64, 29.5], [7.4, 11.43, 28.33], [7.64, 7.76, 49.34], [2.39, 5.97, 48.15], [2.39, 5.97, 45.72], [7.64, 7.76, 44.53], [2.4, 5.98, 41.24], [7.65, 7.77, 40.06], [7.64, 7.78, 37.62], [2.39, 5.99, 36.44], [7.64, 7.76, 33.15], [2.39, 5.97, 31.97], [2.37, 5.98, 29.54], [7.62, 7.76, 28.34]], "relaxed_positions_A": [[3.03, 5.71, 6.66], [0.9, 4.73, 8.06], [1.15, 2.75, 8.47], [2.86, 5.23, 8.15], [1.68, 0.93, 8.11], [4.65, 5.16, 8.71], [2.96, 3.38, 8.42], [6.18, 5.83, 8.81], [4.2, 2.13, 9.02], [4.43, 0.21, 9.17], [6.05, 2.64, 9.63], [6.49, 5.94, 10.51], [3.97, 2.12, 11.08], [3.96, 0.01, 11.19], [6.18, 2.53, 11.37], [3.25, 4.93, 11.57], [1.44, 2.94, 11.55], [6.14, 0.97, 11.94], [3.08, 3.3, 12.02], [5.3, 5.78, 12.09], [5.49, 3.75, 12.41], [2.84, 0.04, 12.88], [3.22, 3.06, 13.69], [5.09, 5.76, 14.16], [5.25, 3.71, 14.47], [7.39, 6.2, 14.55], [6.45, 2.15, 14.72], [4.64, 0.15, 14.87], [7.27, 4.57, 15.02], [6.32, 0.52, 15.19], [2.02, 3.01, 15.27], [2.17, 0.96, 15.58], [4.04, 3.66, 16.06], [6.45, 0.26, 16.87], [1.87, 2.96, 17.34], [2.02, 0.92, 17.65], [4.17, 3.41, 17.73], [1.2, 5.77, 17.9], [5.85, 3.77, 18.05], [4.04, 1.78, 18.2], [1.08, 4.14, 18.37], [5.25, 0.22, 18.45], [3.38, 4.58, 18.76], [0.82, 0.87, 19.24], [1.2, 3.89, 20.05], [4.97, 0.16, 20.51], [3.21, 4.57, 20.83], [0.98, 0.63, 20.9], [4.37, 2.95, 20.95], [2.6, 1.01, 21.38], [5.23, 5.42, 21.36], [4.33, 1.41, 21.55], [6.55, 3.91, 21.68], [6.5, 1.79, 21.82], [2.03, 4.36, 22.41], [4.43, 1.32, 23.31], [6.1, 3.74, 23.66], [6.28, 1.82, 23.89], [2.33, 4.51, 24.1], [1.08, 0.57, 24.47], [3.86, 5.19, 24.2], [2.38, 3.01, 24.85], [5.66, 5.1, 24.72], [2.91, 1.19, 24.51], [1.15, 5.62, 24.82], [5.54, 4.48, 26.16], [7.45, 12.13, 6.66], [5.32, 11.15, 8.06], [5.58, 9.17, 8.47], [7.28, 11.65, 8.15], [6.11, 7.35, 8.11], [2.63, 11.57, 8.71], [7.39, 9.8, 8.42], [4.16, 12.24, 8.81], [2.17, 8.54, 9.02], [2.41, 6.63, 9.17], [4.03, 9.06, 9.63], [4.47, 12.35, 10.51], [1.95, 8.53, 11.08], [1.94, 6.42, 11.19], [4.15, 8.94, 11.37], [7.67, 11.34, 11.57], [5.87, 9.36, 11.55], [4.12, 7.39, 11.94], [7.51, 9.72, 12.02], [3.28, 12.19, 12.09], [3.47, 10.16, 12.41], [7.27, 6.46, 12.88], [7.65, 9.47, 13.69], [3.07, 12.17, 14.16], [3.22, 10.13, 14.47], [5.37, 12.62, 14.55], [4.43, 8.56, 14.72], [2.62, 6.57, 14.87], [5.25, 10.99, 15.02], [4.3, 6.93, 15.19], [6.45, 9.42, 15.27], [6.6, 7.38, 15.58], [2.02, 10.08, 16.06], [4.43, 6.68, 16.87], [6.3, 9.38, 17.34], [6.45, 7.33, 17.65], [2.15, 9.82, 17.73], [5.63, 12.18, 17.9], [3.83, 10.19, 18.05], [2.02, 8.19, 18.2], [5.5, 10.55, 18.37], [3.22, 6.63, 18.45], [7.8, 11.0, 18.76], [5.25, 7.28, 19.24], [5.63, 10.3, 20.05], [2.97, 6.6, 20.52], [7.59, 10.97, 20.84], [5.4, 7.05, 20.91], [2.33, 9.38, 21.01], [7.03, 7.41, 21.39], [3.21, 11.83, 21.36], [2.3, 7.81, 21.58], [4.49, 10.31, 21.72], [4.49, 8.21, 21.86], [6.38, 10.79, 22.41], [2.42, 7.7, 23.33], [4.04, 10.14, 23.75], [4.28, 8.2, 23.94], [6.7, 10.94, 24.1], [5.52, 6.97, 24.59], [8.23, 11.65, 24.11], [6.81, 9.44, 24.83], [3.56, 11.56, 24.71], [7.34, 7.61, 24.54], [5.54, 12.04, 24.86], [3.29, 11.12, 26.2], [4.53, 5.93, 49.32], [5.73, 4.14, 48.13], [5.73, 4.14, 45.69], [4.53, 5.93, 44.51], [5.73, 4.15, 41.22], [4.53, 5.94, 40.03], [4.53, 5.95, 37.6], [5.73, 4.16, 36.42], [4.53, 5.93, 33.13], [5.73, 4.14, 31.93], [5.73, 4.14, 29.49], [4.5, 5.97, 28.39], [1.42, 4.1, 49.32], [2.62, 2.31, 48.13], [2.62, 2.31, 45.69], [1.42, 4.1, 44.51], [2.62, 2.32, 41.22], [1.42, 4.11, 40.03], [1.42, 4.12, 37.6], [2.62, 2.32, 36.42], [1.42, 4.1, 33.13], [2.63, 2.31, 31.94], [2.62, 2.32, 29.52], [1.43, 4.1, 28.32], [1.65, 0.43, 49.32], [5.26, 11.47, 48.13], [5.26, 11.47, 45.69], [1.65, 0.43, 44.51], [5.26, 11.48, 41.22], [1.66, 0.45, 40.03], [1.65, 0.45, 37.6], [5.26, 11.49, 36.42], [1.66, 0.43, 33.13], [5.26, 11.47, 31.94], [5.27, 11.48, 29.5], [1.66, 0.45, 28.33], [4.76, 2.26, 49.32], [5.96, 0.48, 48.13], [5.96, 0.48, 45.69], [4.76, 2.26, 44.51], [5.97, 0.49, 41.22], [4.77, 2.28, 40.03], [4.76, 2.28, 37.6], [5.96, 0.49, 36.42], [4.76, 2.26, 33.13], [5.96, 0.47, 31.94], [5.96, 0.47, 29.5], [4.75, 2.25, 28.31], [4.29, 9.6, 49.32], [5.49, 7.81, 48.13], [5.49, 7.81, 45.69], [4.29, 9.6, 44.51], [5.5, 7.82, 41.22], [4.3, 9.61, 40.03], [4.29, 9.61, 37.6], [5.49, 7.82, 36.42], [4.3, 9.6, 33.13], [5.51, 7.81, 31.96], [5.51, 7.81, 29.56], [4.32, 9.56, 28.36], [7.4, 11.43, 49.32], [2.15, 9.64, 48.13], [2.15, 9.64, 45.69], [7.4, 11.43, 44.51], [2.16, 9.65, 41.22], [7.4, 11.44, 40.03], [7.4, 11.45, 37.6], [2.15, 9.65, 36.42], [7.4, 11.43, 33.13], [2.15, 9.64, 31.93], [2.16, 9.64, 29.49], [7.4, 11.43, 28.3], [7.63, 7.76, 49.32], [2.39, 5.97, 48.13], [2.39, 5.97, 45.69], [7.63, 7.76, 44.51], [2.39, 5.98, 41.22], [7.64, 7.78, 40.03], [7.64, 7.78, 37.6], [2.39, 5.99, 36.42], [7.64, 7.76, 33.13], [2.38, 5.98, 31.95], [2.36, 5.98, 29.53], [7.62, 7.76, 28.31]], "largest_force_eV_per_A": 0.021}, "notes_on_the_results": {"warnings": ["In r²SCAN's narrower gaps the two crystals' bands overlap, so charge that passes between them may make the offsets too small."]}, "run_times": ["structure search with the learned potential PET-MAD and D3 (216 atoms): 637 s on 16 vCPUs (AMD EPYC).", "r²SCAN+rVV10 potentials and edges of a bulk crystal in our DFT code, 2 runs (8 to 11 atoms): 6 to 7 s each on 16 vCPUs (AMD EPYC, Intel Xeon).", "HSE06 band edges of a bulk crystal in our DFT code, 2 runs (8 to 11 atoms): 7 to 8 s each on 16 vCPUs (AMD EPYC).", "r²SCAN+rVV10 relaxation of a slab in our DFT code, 3 runs (84 to 216 atoms): 186 to 1,824 s each on 16 vCPUs (AMD EPYC, Intel Xeon).", "r²SCAN+rVV10 single point of a slab in our DFT code, 3 runs (84 to 216 atoms): 73 to 1,172 s each on 16 vCPUs (AMD EPYC, Intel Xeon)."]}